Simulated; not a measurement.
{"formula": "Fr2LiNbSe4", "space_group": "Fddd", "property": "Bader charges", "method": {"name": "r²SCAN+rVV10, with Bader's analysis of the density", "program": "our DFT code", "known_error": "In our tests on over 100 crystals, our DFT code's and VASP's mean charges of an element differed by 0.01 e in the median, and by about 0.3 e at most, in perchlorates, where our DFT code's match a calculation with all the electrons."}, "notes": ["A Bader charge is not an oxidation state: in a salt it's usually smaller, and in an alloy it also counts how the atoms share the space.", "Our own script averages the atoms' charges, and gives any maximum of the density on a bond between two like atoms of a non-metal or metalloid to those atoms.", "The values leave out spin–orbit coupling.", "The remaining notes are on the crystal's structure and ground state.", "Nearly all the compounds of Fr from which the hull is built are copies of like elements' compounds, so a missing competing phase is likelier than usual.", "The gap in r²SCAN+rVV10 is typically 20 to 30% too narrow, by our tests."], "values": {"mean_charges_e": {"Fr": 0.82, "Li": 0.87, "Nb": 1.68, "Se": -1.05}, "mean_basin_volumes_Å3": {"Fr": 44.8, "Li": 3.7, "Nb": 15.6, "Se": 44.1}}, "structure": {"origin_choice": 2, "cell": {"a": 6.213, "b": 14.368, "c": 25.715}, "sites": [["Fr", "16g", 0.125, 0.125, 0.447], ["Li", "8a", 0.125, 0.125, 0.125], ["Nb", "8b", 0.125, 0.125, 0.625], ["Se", "32h", 0.1051, 0.28, 0.9282]], "relaxed_in": "r²SCAN+rVV10", "starting_structure": "a guess, made by putting other elements into another crystal's structure, with its cell estimated from like compounds, by learned potentials and a fit to DFT's volumes"}, "ground_state": {"method": "r²SCAN+rVV10", "program": "our DFT code", "energy_above_hull_meV_per_atom": 0, "magnetic_order": "none"}, "run_times": {"this_property": ["Our DFT code, r²SCAN+rVV10 single point with Bader charges (16 atoms, 80 k-points): 31 s on 16 vCPUs (Intel Xeon)."]}}